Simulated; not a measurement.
{"material": "R3m MoS₂(0001) on Immm CsO(010)", "family": "junctions of semiconductors and insulators", "design": {"substrate": "CsO", "film": "MoS2 R3m", "fit": 1}, "method": "One abrupt interface between two stoichiometric slabs in vacuum, at 0 K, with the film strained to the substrate. Indices are on the axes of each space group's standard setting. Each crystal was relaxed beforehand in r²SCAN+rVV10 in VASP. The learned potential PET-MAD ranked its faces and endings, and with D3 chose the arrangement, and but for magnetic metals and some other magnets set the film's thinning and inner displacements and each slab's far face, which DFT holds as they are. r²SCAN+rVV10 in our DFT code (PAW, 480 eV, dipole correction) relaxed up to 6 Å on each side of the interface, and the same atoms of each slab alone, for up to three pairs of endings. The values are those of the pair with the highest work of separation less the cost of its two cuts, which is the potential's less what the bare slabs gain in DFT. Band edges are those of the unstrained bulk crystals in HSE06, plus any spin–orbit shift from r²SCAN in VASP, lined up by the atoms' potentials in each slab's middle, and followed to the interface along any field there.", "check_against_measurements": {"summary": "The valence offsets were compared with published measurements on 103 pairs, whatever face was measured, and the conduction offsets on 40, many of them derived from measured gaps. They were 0.91 and 0.93 eV off (root mean square). Half of the valence offsets were within 0.38 eV, but 19 missed by over 1 eV, and the worst by 3.9 eV. Sorted afterwards, those with a face that is said to be made neutral by a partly filled plane, or with a warning of a field, did no better than predicting no change, and those with a gap of over 6 eV were about 1.2 eV off. The work and the dipole are unchecked. About a fifth of the library was added after this comparison: most of its magnets, ordered alloys and semimetals, every crystal of over 24 atoms, and those with Pr, Nd or a noble gas.", "properties": {"valence offset": {"bar": "missed, with a mean error in a change of 0.92 eV, against a bar of 0.35 and 1.76 for predicting no change", "least_change_taken_as_resolved": "0.95 eV"}, "conduction offset": {"bar": "missed, with a mean error in a change of 0.70 eV, against a bar of 0.35 and 1.42 for predicting no change", "least_change_taken_as_resolved": "0.95 eV"}}}, "known_limit": "Our DFT code often warns that a k-mesh, which is shifted off Γ, lacks the crystal's symmetry. For 107 bulk crystals with that warning, the HSE06 gaps were within 0.1 eV of VASP's. Its effect on the slabs is untested.", "warnings": ["Nothing tests how far the two crystals would react in time, or whether this interface could be grown. Other faces, endings or oxygen contents can give very different values."], "caution": "Some of these results are doubtful; see the notes after them.", "substrate": {"formula": "CsO", "space_group": "Immm", "lattice_lengths_A": [4.281, 6.384, 7.485], "face": "(010)", "cells_in_the_ending": 1, "outer_planes_before_relaxing": "O, Cs₂ at 0.8 Å, O at 1.5 Å", "on_the_relaxed_bare_face": "each element's outermost atom lies at a depth of 0.0 Å for O and 0.6 Å for Cs", "hse06_gap_eV": 3.23, "r2scan_rvv10_gap_without_spin_orbit_coupling_eV": 2.08, "spin_orbit_coupling_included": true, "bare_ionisation_energy_eV": 3.23, "bare_electron_affinity_eV": -0.0}, "film": {"formula": "MoS2", "space_group": "R3m", "lattice_lengths_A": [3.178, 3.178, 18.608], "face": "(0001)", "cells_in_the_ending": 1, "outer_planes_before_relaxing": "S, Mo at 1.6 Å", "on_the_relaxed_bare_face": "each element's outermost atom lies at a depth of 0.0 Å for S and 1.5 Å for Mo", "note": "The lattice lengths are the unstrained crystal's, and the bare levels the strained film's.", "hse06_gap_eV": 1.41, "r2scan_rvv10_gap_without_spin_orbit_coupling_eV": 1.02, "spin_orbit_coupling_included": true, "bare_ionisation_energy_eV": 5.85, "bare_electron_affinity_eV": 4.44}, "fit": "7 cells of MoS₂(0001) on 2 of CsO(010), with [5-4-10] along [100], in 64.1 Å² and 132 atoms; the film is strained by +2.8% and +1.8% in the plane and −0.9% along its normal", "values": {"valence_offset_eV": -0.17, "conduction_offset_eV": -1.99, "work_of_separation_J_per_m2": 0.45, "shortest_distance_across_A": 3.28, "interface_dipole_eV": 2.45, "alignment": "staggered (type II), with the lower conduction edge in MoS₂ and the higher valence edge in CsO"}, "standard_errors": {}, "definitions": {"valence_offset_eV": "The film's valence edge less the substrate's.", "conduction_offset_eV": "The film's conduction edge less the substrate's.", "work_of_separation_J_per_m2": "The energy to part the interface into two relaxed slabs, with the film still strained.", "shortest_distance_across_A": "The shortest distance between an atom of the substrate and one of the film.", "interface_dipole_eV": "How far joining raises the film's levels against the substrate's, from where a common vacuum level puts them."}, "search": ["the learned potential PET-MAD, with D3's dispersion, relaxed 32 placings, and has a work of separation of 0.66 J/m² for this one", "CsO ends, before relaxing and in one cell of its face, in O, Cs₂ at 0.8 Å, O at 1.5 Å", "MoS₂ ends, before relaxing and in one cell of its face, in S, Mo at 1.6 Å"], "other_endings": [], "bonding": "shortest distance across 3.28 Å (S–O, the film's atom first); contacts within 1.17 times their covalent radii and 0.7 Å of both atoms' shortest: S–Cs 12.5 per nm² at 3.57–3.84 Å", "structure": {"cell_A": [[-8.561, 0.0, 0.0], [-4.281, -7.485, 0.0], [0.0, 0.0, 56.0]], "symbols": "O Cs Cs O O Cs Cs O O Cs Cs O O Cs Cs O O Cs Cs O O Cs Cs O O Cs Cs O O Cs Cs O O Cs Cs O O Cs Cs O O Cs Cs O O Cs Cs O S Mo S S Mo S S Mo S S Mo S S Mo S S Mo S S Mo S S Mo S S Mo S S Mo S S Mo S S Mo S S Mo S S Mo S S Mo S S Mo S S Mo S S Mo S S Mo S S Mo S S Mo S S Mo S S Mo S S Mo S S Mo S S Mo S S Mo S S Mo S", "substrate_atoms": 48, "positions_from_the_learned_potential_A": [[-4.28, -7.48, 7.29], [-6.43, -5.69, 7.83], [-6.42, -1.79, 7.82], [-8.56, -0.0, 8.79], [-6.42, -3.74, 10.32], [-8.57, -1.89, 11.1], [-8.56, -5.59, 11.1], [-6.42, -3.74, 11.83], [-4.28, 0.0, 13.52], [-6.42, -5.62, 14.27], [-6.42, -1.86, 14.27], [-4.28, 0.0, 15.02], [-6.42, -3.74, 16.71], [-8.56, -1.88, 17.46], [-8.56, -5.6, 17.46], [-6.42, -3.74, 18.22], [-4.27, -0.04, 19.87], [-6.41, -5.68, 20.69], [-6.41, -1.88, 20.7], [-4.27, -0.03, 21.36], [-6.39, -3.8, 22.9], [-8.54, -1.98, 24.03], [-8.52, -5.62, 24.05], [-6.38, -3.78, 24.36], [-8.56, -7.48, 7.29], [-10.71, -5.69, 7.83], [-2.14, -1.79, 7.82], [-4.28, -0.0, 8.79], [-2.14, -3.74, 10.32], [-4.28, -1.89, 11.1], [-4.28, -5.59, 11.1], [-10.7, -3.74, 11.83], [0.0, 0.0, 13.52], [-10.7, -5.62, 14.27], [-2.14, -1.86, 14.27], [0.0, 0.0, 15.02], [-10.7, -3.74, 16.71], [-4.28, -1.88, 17.46], [-4.28, -5.6, 17.46], [-10.7, -3.74, 18.22], [-8.56, -0.04, 19.86], [-10.7, -5.68, 20.69], [-2.13, -1.89, 20.68], [-8.55, -0.04, 21.35], [-10.67, -3.8, 22.88], [-4.24, -1.97, 24.07], [-4.24, -5.6, 24.07], [-10.66, -3.79, 24.34], [-4.85, -3.32, 48.71], [-3.63, -1.89, 47.18], [-4.85, -3.32, 45.64], [-6.69, -2.96, 42.62], [-5.47, -1.54, 41.08], [-6.69, -2.96, 39.54], [-5.47, -1.54, 36.47], [-4.86, -3.32, 34.93], [-5.47, -1.54, 33.4], [-4.86, -3.32, 30.39], [-3.64, -1.89, 28.85], [-4.86, -3.32, 27.33], [-4.24, -0.11, 48.71], [-7.3, -6.17, 47.18], [-4.24, -0.11, 45.64], [-10.36, -7.24, 42.62], [-9.14, -5.81, 41.08], [-10.36, -7.24, 39.54], [-9.14, -5.81, 36.47], [-4.25, -0.11, 34.93], [-9.14, -5.81, 33.4], [-4.25, -0.11, 30.38], [-7.31, -6.17, 28.85], [-4.25, -0.11, 27.32], [-1.8, -2.25, 48.71], [-0.58, -0.82, 47.18], [-1.8, -2.25, 45.64], [-3.63, -1.89, 42.62], [-2.41, -0.47, 41.08], [-3.64, -1.89, 39.54], [-2.41, -0.47, 36.47], [-1.8, -2.25, 34.93], [-2.41, -0.47, 33.4], [-1.8, -2.25, 30.39], [-0.58, -0.82, 28.85], [-1.8, -2.25, 27.32], [-5.46, -6.53, 48.71], [-4.24, -5.1, 47.18], [-5.47, -6.53, 45.64], [-7.3, -6.17, 42.62], [-6.08, -4.74, 41.08], [-7.3, -6.17, 39.54], [-6.08, -4.75, 36.47], [-5.47, -6.52, 34.93], [-6.08, -4.75, 33.4], [-5.47, -6.53, 30.39], [-4.25, -5.11, 28.85], [-5.48, -6.54, 27.33], [-7.3, -1.18, 48.71], [-10.36, -7.24, 47.18], [-7.3, -1.18, 45.64], [-0.58, -0.82, 42.62], [-12.2, -6.88, 41.08], [-0.58, -0.82, 39.54], [-12.2, -6.88, 36.47], [-7.31, -1.18, 34.93], [-12.2, -6.88, 33.4], [-7.3, -1.18, 30.39], [-10.37, -7.23, 28.85], [-7.3, -1.17, 27.33], [-10.97, -5.46, 48.71], [-9.75, -4.03, 47.18], [-10.97, -5.46, 45.64], [-4.25, -5.1, 42.62], [-3.03, -3.67, 41.08], [-4.25, -5.1, 39.54], [-3.02, -3.68, 36.47], [-10.98, -5.46, 34.93], [-3.02, -3.68, 33.4], [-10.97, -5.46, 30.39], [-9.75, -4.03, 28.85], [-10.97, -5.46, 27.32], [-7.91, -4.39, 48.71], [-6.69, -2.96, 47.18], [-7.91, -4.39, 45.64], [-9.75, -4.03, 42.62], [-8.53, -2.6, 41.08], [-9.75, -4.03, 39.54], [-8.53, -2.61, 36.47], [-7.92, -4.39, 34.93], [-8.53, -2.61, 33.4], [-7.92, -4.39, 30.39], [-6.7, -2.96, 28.85], [-7.92, -4.38, 27.33]], "relaxed_positions_A": [[-4.28, -7.48, 7.29], [-6.43, -5.69, 7.83], [-6.42, -1.79, 7.82], [-8.56, -0.0, 8.79], [-6.42, -3.74, 10.32], [-8.57, -1.89, 11.1], [-8.56, -5.59, 11.1], [-6.42, -3.74, 11.83], [-4.28, 0.0, 13.52], [-6.42, -5.62, 14.27], [-6.42, -1.86, 14.27], [-4.28, 0.0, 15.02], [-6.42, -3.74, 16.71], [-8.56, -1.88, 17.46], [-8.56, -5.6, 17.46], [-6.42, -3.74, 18.22], [-4.27, -0.03, 19.93], [-6.41, -5.66, 20.67], [-6.41, -1.89, 20.68], [-4.27, -0.02, 21.41], [-6.4, -3.79, 22.94], [-8.56, -1.98, 23.98], [-8.53, -5.61, 23.99], [-6.4, -3.78, 24.4], [-8.56, -7.48, 7.29], [-10.71, -5.69, 7.83], [-2.14, -1.79, 7.82], [-4.28, -0.0, 8.79], [-2.14, -3.74, 10.32], [-4.28, -1.89, 11.1], [-4.28, -5.59, 11.1], [-10.7, -3.74, 11.83], [0.0, 0.0, 13.52], [-10.7, -5.62, 14.27], [-2.14, -1.86, 14.27], [0.0, 0.0, 15.02], [-10.7, -3.74, 16.71], [-4.28, -1.88, 17.46], [-4.28, -5.6, 17.46], [-10.7, -3.74, 18.22], [-8.56, -0.03, 19.93], [-10.69, -5.66, 20.67], [-2.14, -1.89, 20.67], [-8.55, -0.03, 21.41], [-10.68, -3.79, 22.94], [-4.26, -1.97, 24.01], [-4.25, -5.59, 24.0], [-10.67, -3.79, 24.4], [-4.84, -3.33, 48.69], [-3.62, -1.9, 47.16], [-4.84, -3.32, 45.62], [-6.68, -2.97, 42.6], [-5.46, -1.54, 41.06], [-6.68, -2.97, 39.53], [-5.46, -1.54, 36.45], [-4.85, -3.32, 34.92], [-5.46, -1.54, 33.38], [-4.86, -3.32, 30.33], [-3.64, -1.89, 28.81], [-4.86, -3.32, 27.28], [-4.23, -0.12, 48.69], [-7.29, -6.18, 47.16], [-4.23, -0.12, 45.62], [-10.35, -7.25, 42.6], [-9.13, -5.82, 41.06], [-10.35, -7.25, 39.53], [-9.12, -5.82, 36.45], [-4.24, -0.12, 34.92], [-9.13, -5.82, 33.38], [-4.25, -0.11, 30.33], [-7.31, -6.16, 28.8], [-4.25, -0.11, 27.28], [-1.78, -2.26, 48.69], [-0.56, -0.83, 47.16], [-1.78, -2.25, 45.62], [-3.62, -1.9, 42.6], [-2.4, -0.47, 41.06], [-3.62, -1.9, 39.53], [-2.4, -0.47, 36.45], [-1.79, -2.25, 34.92], [-2.4, -0.47, 33.38], [-1.8, -2.25, 30.33], [-0.58, -0.82, 28.81], [-1.8, -2.25, 27.28], [-5.45, -6.53, 48.69], [-4.23, -5.11, 47.16], [-5.45, -6.53, 45.62], [-7.29, -6.18, 42.6], [-6.07, -4.75, 41.06], [-7.29, -6.18, 39.53], [-6.07, -4.75, 36.45], [-5.46, -6.53, 34.92], [-6.07, -4.75, 33.38], [-5.47, -6.52, 30.33], [-4.25, -5.1, 28.8], [-5.48, -6.53, 27.28], [-7.29, -1.19, 48.69], [-10.35, -7.24, 47.16], [-7.29, -1.19, 45.62], [-0.56, -0.83, 42.6], [-12.19, -6.89, 41.06], [-0.56, -0.83, 39.53], [-12.18, -6.89, 36.45], [-7.29, -1.18, 34.92], [-12.18, -6.89, 33.38], [-7.31, -1.18, 30.33], [-10.37, -7.23, 28.81], [-7.3, -1.17, 27.28], [-10.96, -5.46, 48.69], [-9.74, -4.04, 47.16], [-10.96, -5.46, 45.62], [-4.23, -5.11, 42.6], [-3.01, -3.68, 41.06], [-4.23, -5.11, 39.53], [-3.01, -3.68, 36.45], [-10.96, -5.46, 34.92], [-3.01, -3.68, 33.38], [-10.98, -5.45, 30.33], [-9.75, -4.03, 28.8], [-10.97, -5.46, 27.28], [-7.9, -4.39, 48.69], [-6.68, -2.97, 47.16], [-7.9, -4.39, 45.62], [-9.74, -4.04, 42.6], [-8.52, -2.61, 41.06], [-9.74, -4.04, 39.53], [-8.51, -2.61, 36.45], [-7.9, -4.39, 34.92], [-8.51, -2.61, 33.38], [-7.92, -4.38, 30.33], [-6.69, -2.96, 28.8], [-7.92, -4.37, 27.28]], "largest_force_eV_per_A": 0.015}, "notes_on_the_results": {"warnings": ["The joined cell has next to no gap in r²SCAN, so the offsets depend on how the states there are filled."]}, "run_times": ["structure search with the learned potential PET-MAD and D3 (132 atoms): 168 s on 16 vCPUs (Intel Xeon).", "r²SCAN+rVV10 potentials and edges of a bulk crystal in our DFT code, 2 runs (3 to 4 atoms): 9 to 12 s each on 16 vCPUs (AMD EPYC).", "HSE06 band edges of a bulk crystal in our DFT code, 2 runs (3 to 4 atoms): 8 to 17 s each on 16 vCPUs (AMD EPYC).", "r²SCAN+rVV10 relaxation of a slab in our DFT code, 3 runs (48 to 132 atoms): 37 to 300 s each on 16 vCPUs (AMD EPYC).", "r²SCAN+rVV10 single point of a slab in our DFT code, 3 runs (48 to 132 atoms): 36 to 768 s each on 16 vCPUs (AMD EPYC, Intel Xeon)."]}